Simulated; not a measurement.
{"material": "P4₂/mnm MgH₂(110) on F-43m CdTe(110)", "family": "junctions of semiconductors and insulators", "design": {"substrate": "CdTe", "film": "MgH2", "fit": 1}, "method": "One abrupt interface between two stoichiometric slabs in vacuum, at 0 K, with the film strained to the substrate. Indices are on the axes of each space group's standard setting. Each crystal was relaxed beforehand in r²SCAN+rVV10 in VASP. The learned potential PET-MAD ranked its faces and endings, and with D3 chose the arrangement, and but for magnetic metals and some other magnets set the film's thinning and inner displacements and each slab's far face, which DFT holds as they are. r²SCAN+rVV10 in our DFT code (PAW, 480 eV, dipole correction) relaxed up to 6 Å on each side of the interface, and the same atoms of each slab alone, for up to three pairs of endings. The values are those of the pair with the highest work of separation less the cost of its two cuts, which is the potential's less what the bare slabs gain in DFT. Band edges are those of the unstrained bulk crystals in HSE06, plus any spin–orbit shift from r²SCAN in VASP, lined up by the atoms' potentials in each slab's middle, and followed to the interface along any field there.", "check_against_measurements": {"summary": "The valence offsets were compared with published measurements on 103 pairs, whatever face was measured, and the conduction offsets on 40, many of them derived from measured gaps. They were 0.91 and 0.93 eV off (root mean square). Half of the valence offsets were within 0.38 eV, but 19 missed by over 1 eV, and the worst by 3.9 eV. Sorted afterwards, those with a face that is said to be made neutral by a partly filled plane, or with a warning of a field, did no better than predicting no change, and those with a gap of over 6 eV were about 1.2 eV off. The work and the dipole are unchecked. About a fifth of the library was added after this comparison: most of its magnets, ordered alloys and semimetals, every crystal of over 24 atoms, and those with Pr, Nd or a noble gas.", "properties": {"valence offset": {"bar": "missed, with a mean error in a change of 0.92 eV, against a bar of 0.35 and 1.76 for predicting no change", "least_change_taken_as_resolved": "0.95 eV"}, "conduction offset": {"bar": "missed, with a mean error in a change of 0.70 eV, against a bar of 0.35 and 1.42 for predicting no change", "least_change_taken_as_resolved": "0.95 eV"}}}, "known_limit": "Our DFT code often warns that a k-mesh, which is shifted off Γ, lacks the crystal's symmetry. For 107 bulk crystals with that warning, the HSE06 gaps were within 0.1 eV of VASP's. Its effect on the slabs is untested.", "warnings": ["Nothing tests how far the two crystals would react in time, or whether this interface could be grown. Other faces, endings or oxygen contents can give very different values."], "substrate": {"formula": "CdTe", "space_group": "F-43m", "lattice_lengths_A": [6.527, 6.527, 6.527], "face": "(110)", "cells_in_the_ending": 1, "outer_planes_before_relaxing": "CdTe, CdTe at 2.3 Å", "on_the_relaxed_bare_face": "each element's outermost atom lies at a depth of 0.0 Å for Te and 0.8 Å for Cd", "hse06_gap_eV": 1.29, "r2scan_rvv10_gap_without_spin_orbit_coupling_eV": 1.17, "spin_orbit_coupling_included": true, "bare_ionisation_energy_eV": 5.46, "bare_electron_affinity_eV": 4.17}, "film": {"formula": "MgH2", "space_group": "P4_2/mnm", "lattice_lengths_A": [4.468, 4.468, 2.988], "face": "(110)", "cells_in_the_ending": 1, "outer_planes_before_relaxing": "H, Mg₂H₂ at 1.2 Å, H at 2.5 Å", "on_the_relaxed_bare_face": "each element's outermost atom lies at a depth of 0.0 Å for H and 1.1 Å for Mg", "note": "The lattice lengths are the unstrained crystal's, and the bare levels the strained film's.", "hse06_gap_eV": 4.88, "r2scan_rvv10_gap_without_spin_orbit_coupling_eV": 4.37, "spin_orbit_coupling_included": false, "bare_ionisation_energy_eV": 7.2, "bare_electron_affinity_eV": 2.32}, "fit": "3 cells of MgH₂(110) on 2 of CdTe(110), with [1-10] along [001], in 60.2 Å² and 148 atoms; the film is strained by +3.3% and +3.0% in the plane and −0.8% along its normal", "values": {"valence_offset_eV": -2.01, "conduction_offset_eV": 1.58, "work_of_separation_J_per_m2": 0.64, "shortest_distance_across_A": 1.95, "interface_dipole_eV": -0.26, "alignment": "straddling (type I), with the lower conduction edge in CdTe and the higher valence edge in CdTe"}, "standard_errors": {}, "definitions": {"valence_offset_eV": "The film's valence edge less the substrate's.", "conduction_offset_eV": "The film's conduction edge less the substrate's.", "work_of_separation_J_per_m2": "The energy to part the interface into two relaxed slabs, with the film still strained.", "shortest_distance_across_A": "The shortest distance between an atom of the substrate and one of the film.", "interface_dipole_eV": "How far joining raises the film's levels against the substrate's, from where a common vacuum level puts them."}, "search": ["the learned potential PET-MAD, with D3's dispersion, relaxed 32 placings, and has a work of separation of 0.72 J/m² for this one", "CdTe ends, before relaxing and in one cell of its face, in CdTe, CdTe at 2.3 Å", "MgH₂ ends, before relaxing and in one cell of its face, in H, Mg₂H₂ at 1.2 Å, H at 2.5 Å"], "other_endings": [], "bonding": "shortest distance across 1.95 Å (H–Cd, the film's atom first); contacts within 1.17 times their covalent radii and 0.7 Å of both atoms' shortest: H–Cd 3.3 per nm² at 1.95–1.96 Å, Mg–Te 5.0 per nm² at 2.86–3.22 Å", "structure": {"cell_A": [[0.0, 6.527, 0.0], [-9.23, 0.0, 0.0], [0.0, 0.0, 53.76]], "symbols": "Cd Te Cd Te Cd Te Cd Te Cd Te Cd Te Cd Te Cd Te Cd Te Cd Te Cd Te Cd Te Cd Te Cd Te Cd Te Cd Te Cd Te Cd Te Cd Te Cd Te H Mg Mg H H H H Mg Mg H H H H Mg Mg H H H H Mg Mg H H H H Mg Mg H H H H Mg Mg H H H H Mg Mg H H H H Mg Mg H H H H Mg Mg H H H H Mg Mg H H H H Mg Mg H H H H Mg Mg H H H H Mg Mg H H H H Mg Mg H H H H Mg Mg H H H H Mg Mg H H H H Mg Mg H H H H Mg Mg H H H", "substrate_atoms": 40, "positions_from_the_learned_potential_A": [[-2.31, 3.73, 7.33], [-4.62, 5.04, 6.52], [-4.62, 6.46, 8.94], [-2.31, 1.58, 9.07], [-2.31, 3.26, 11.33], [-4.62, 4.9, 11.33], [-4.62, 6.53, 13.64], [-2.31, 1.63, 13.64], [-2.31, 3.26, 15.95], [-4.62, 4.9, 15.95], [-4.62, 0.0, 18.25], [-2.31, 1.63, 18.25], [-2.31, 3.26, 20.56], [-4.62, 4.9, 20.56], [-4.62, 0.0, 22.87], [-2.31, 1.63, 22.87], [-2.3, 3.28, 25.14], [-4.62, 4.86, 25.15], [-4.46, 6.5, 27.41], [-2.29, 1.84, 27.55], [-6.93, 3.73, 7.33], [-0.0, 5.04, 6.52], [-0.0, 6.46, 8.94], [-6.93, 1.58, 9.07], [-6.92, 3.26, 11.33], [0.0, 4.9, 11.33], [-9.23, 6.53, 13.64], [-6.92, 1.63, 13.64], [-6.92, 3.26, 15.95], [-9.23, 4.9, 15.95], [0.0, 0.0, 18.25], [-6.92, 1.63, 18.25], [-6.92, 3.26, 20.56], [0.0, 4.9, 20.56], [0.0, 0.0, 22.87], [-6.92, 1.63, 22.87], [-6.91, 3.21, 25.24], [-9.21, 4.86, 25.15], [-0.1, 6.51, 27.4], [-6.9, 1.48, 27.44], [-6.85, 2.12, 47.24], [-6.85, 5.39, 45.82], [-8.39, 2.12, 46.16], [-8.39, 4.17, 46.05], [-8.4, 0.07, 46.05], [-6.86, 2.13, 44.76], [-6.86, 5.39, 43.98], [-6.86, 2.13, 42.85], [-8.4, 5.39, 42.76], [-8.4, 0.84, 42.79], [-8.4, 3.41, 42.78], [-6.86, 5.4, 41.6], [-6.86, 2.13, 40.89], [-6.86, 5.4, 39.68], [-8.4, 2.13, 39.68], [-8.4, 4.13, 39.68], [-8.4, 0.14, 39.68], [-6.86, 2.13, 38.46], [-6.86, 5.4, 37.76], [-6.86, 2.13, 36.54], [-8.4, 5.4, 36.54], [-8.4, 0.86, 36.54], [-8.4, 3.4, 36.54], [-6.86, 5.4, 35.33], [-6.86, 2.13, 34.62], [-6.86, 5.38, 33.44], [-8.4, 2.13, 33.42], [-8.41, 4.11, 33.44], [-8.4, 0.14, 33.42], [-6.86, 2.16, 32.16], [-6.87, 5.34, 31.57], [-6.87, 2.13, 30.24], [-8.35, 5.36, 30.3], [-8.46, 0.84, 30.33], [-8.47, 3.35, 30.21], [-6.86, 5.3, 29.14], [-0.69, 2.12, 47.24], [-0.7, 5.39, 45.82], [-2.23, 2.12, 46.16], [-2.24, 4.17, 46.05], [-2.24, 0.07, 46.05], [-0.71, 2.13, 44.76], [-0.71, 5.39, 43.98], [-0.7, 2.13, 42.85], [-2.25, 5.39, 42.76], [-2.24, 0.84, 42.79], [-2.24, 3.41, 42.78], [-0.71, 5.4, 41.6], [-0.71, 2.13, 40.89], [-0.71, 5.4, 39.68], [-2.25, 2.13, 39.68], [-2.25, 4.13, 39.68], [-2.25, 0.14, 39.68], [-0.71, 2.13, 38.46], [-0.71, 5.4, 37.76], [-0.71, 2.13, 36.54], [-2.25, 5.4, 36.54], [-2.25, 0.86, 36.54], [-2.25, 3.4, 36.54], [-0.71, 5.4, 35.33], [-0.71, 2.13, 34.62], [-0.7, 5.39, 33.41], [-2.25, 2.13, 33.43], [-2.24, 4.12, 33.41], [-2.25, 0.14, 33.38], [-0.71, 2.16, 32.23], [-0.69, 5.34, 31.47], [-0.74, 2.11, 30.36], [-2.25, 5.39, 30.31], [-2.25, 0.82, 30.46], [-2.25, 3.43, 30.37], [-0.63, 5.5, 28.96], [-3.77, 2.12, 47.24], [-3.78, 5.39, 45.82], [-5.31, 2.12, 46.16], [-5.32, 4.17, 46.05], [-5.32, 0.07, 46.05], [-3.78, 2.13, 44.76], [-3.78, 5.39, 43.98], [-3.78, 2.13, 42.85], [-5.32, 5.39, 42.76], [-5.32, 0.84, 42.79], [-5.32, 3.41, 42.78], [-3.78, 5.4, 41.6], [-3.78, 2.13, 40.89], [-3.78, 5.4, 39.68], [-5.32, 2.13, 39.68], [-5.32, 4.13, 39.68], [-5.32, 0.14, 39.68], [-3.78, 2.13, 38.46], [-3.78, 5.4, 37.76], [-3.78, 2.13, 36.54], [-5.32, 5.4, 36.54], [-5.32, 0.86, 36.54], [-5.32, 3.4, 36.54], [-3.78, 5.4, 35.33], [-3.78, 2.13, 34.62], [-3.78, 5.39, 33.41], [-5.33, 2.13, 33.42], [-5.32, 4.11, 33.43], [-5.32, 0.14, 33.42], [-3.79, 2.16, 32.23], [-3.81, 5.35, 31.47], [-3.76, 2.11, 30.35], [-5.38, 5.35, 30.3], [-5.27, 0.85, 30.32], [-5.27, 3.35, 30.2], [-3.88, 5.49, 28.96]], "relaxed_positions_A": [[-2.31, 3.73, 7.33], [-4.62, 5.04, 6.52], [-4.62, 6.46, 8.94], [-2.31, 1.58, 9.07], [-2.31, 3.26, 11.33], [-4.62, 4.9, 11.33], [-4.62, 6.53, 13.64], [-2.31, 1.63, 13.64], [-2.31, 3.26, 15.95], [-4.62, 4.9, 15.95], [-4.62, 0.0, 18.25], [-2.31, 1.63, 18.25], [-2.31, 3.26, 20.56], [-4.62, 4.9, 20.56], [-4.62, 0.0, 22.87], [-2.31, 1.63, 22.87], [-2.3, 3.29, 25.12], [-4.61, 4.87, 25.15], [-4.45, 6.51, 27.39], [-2.28, 1.85, 27.54], [-6.93, 3.73, 7.33], [-0.0, 5.04, 6.52], [-0.0, 6.46, 8.94], [-6.93, 1.58, 9.07], [-6.92, 3.26, 11.33], [0.0, 4.9, 11.33], [-9.23, 6.53, 13.64], [-6.92, 1.63, 13.64], [-6.92, 3.26, 15.95], [-9.23, 4.9, 15.95], [0.0, 0.0, 18.25], [-6.92, 1.63, 18.25], [-6.92, 3.26, 20.56], [0.0, 4.9, 20.56], [0.0, 0.0, 22.87], [-6.92, 1.63, 22.87], [-6.91, 3.22, 25.23], [-9.21, 4.87, 25.15], [-0.11, 6.52, 27.39], [-6.89, 1.49, 27.43], [-6.85, 2.12, 47.27], [-6.86, 5.38, 45.86], [-8.39, 2.12, 46.2], [-8.4, 4.17, 46.09], [-8.4, 0.07, 46.09], [-6.86, 2.12, 44.79], [-6.86, 5.39, 44.01], [-6.86, 2.12, 42.89], [-8.4, 5.38, 42.79], [-8.4, 0.83, 42.82], [-8.4, 3.41, 42.82], [-6.86, 5.39, 41.63], [-6.86, 2.13, 40.93], [-6.86, 5.39, 39.71], [-8.4, 2.12, 39.71], [-8.4, 4.12, 39.71], [-8.4, 0.13, 39.71], [-6.86, 2.13, 38.5], [-6.86, 5.39, 37.79], [-6.86, 2.13, 36.58], [-8.4, 5.39, 36.58], [-8.4, 0.86, 36.58], [-8.4, 3.4, 36.58], [-6.86, 5.39, 35.36], [-6.86, 2.13, 34.66], [-6.86, 5.38, 33.46], [-8.4, 2.12, 33.43], [-8.41, 4.11, 33.46], [-8.41, 0.14, 33.44], [-6.87, 2.15, 32.17], [-6.87, 5.33, 31.59], [-6.87, 2.12, 30.22], [-8.35, 5.35, 30.29], [-8.47, 0.84, 30.35], [-8.48, 3.35, 30.21], [-6.87, 5.29, 29.15], [-0.7, 2.12, 47.27], [-0.7, 5.38, 45.86], [-2.24, 2.12, 46.2], [-2.24, 4.17, 46.09], [-2.25, 0.07, 46.09], [-0.71, 2.12, 44.79], [-0.71, 5.39, 44.01], [-0.71, 2.12, 42.89], [-2.25, 5.38, 42.79], [-2.25, 0.83, 42.82], [-2.25, 3.41, 42.82], [-0.71, 5.39, 41.63], [-0.71, 2.13, 40.93], [-0.71, 5.39, 39.71], [-2.25, 2.12, 39.71], [-2.25, 4.12, 39.71], [-2.25, 0.13, 39.71], [-0.71, 2.13, 38.5], [-0.71, 5.39, 37.79], [-0.71, 2.13, 36.58], [-2.25, 5.39, 36.58], [-2.25, 0.86, 36.58], [-2.25, 3.4, 36.58], [-0.71, 5.39, 35.36], [-0.71, 2.13, 34.66], [-0.71, 5.38, 33.43], [-2.25, 2.13, 33.45], [-2.25, 4.12, 33.44], [-2.25, 0.13, 33.41], [-0.71, 2.16, 32.25], [-0.69, 5.34, 31.49], [-0.74, 2.11, 30.36], [-2.25, 5.39, 30.29], [-2.25, 0.82, 30.48], [-2.25, 3.42, 30.4], [-0.64, 5.49, 28.96], [-3.78, 2.12, 47.27], [-3.78, 5.38, 45.86], [-5.31, 2.12, 46.2], [-5.32, 4.17, 46.09], [-5.32, 0.07, 46.09], [-3.79, 2.12, 44.79], [-3.79, 5.39, 44.01], [-3.78, 2.12, 42.89], [-5.33, 5.38, 42.79], [-5.32, 0.83, 42.82], [-5.32, 3.41, 42.82], [-3.79, 5.39, 41.63], [-3.79, 2.13, 40.93], [-3.79, 5.39, 39.71], [-5.33, 2.12, 39.71], [-5.33, 4.12, 39.71], [-5.33, 0.13, 39.71], [-3.79, 2.13, 38.5], [-3.79, 5.39, 37.79], [-3.79, 2.13, 36.58], [-5.33, 5.39, 36.58], [-5.33, 0.86, 36.58], [-5.33, 3.4, 36.58], [-3.79, 5.39, 35.36], [-3.79, 2.13, 34.66], [-3.79, 5.38, 33.43], [-5.33, 2.12, 33.43], [-5.32, 4.11, 33.46], [-5.32, 0.14, 33.44], [-3.79, 2.15, 32.25], [-3.81, 5.35, 31.49], [-3.76, 2.11, 30.35], [-5.38, 5.35, 30.3], [-5.27, 0.84, 30.34], [-5.26, 3.35, 30.21], [-3.88, 5.49, 28.96]], "largest_force_eV_per_A": 0.056}, "run_times": ["structure search with the learned potential PET-MAD and D3 (148 atoms): 143 s on 16 vCPUs (Intel Xeon).", "r²SCAN+rVV10 potentials and edges of a bulk crystal in our DFT code, 2 runs (2 to 6 atoms): 4 s each on 16 vCPUs (AMD EPYC).", "HSE06 band edges of a bulk crystal in our DFT code, 2 runs (2 to 6 atoms): 4 to 9 s each on 16 vCPUs (AMD EPYC).", "r²SCAN+rVV10 relaxation of a slab in our DFT code, 3 runs (40 to 148 atoms): 25 to 173 s each on 16 vCPUs (AMD EPYC, Intel Xeon).", "r²SCAN+rVV10 single point of a slab in our DFT code, 3 runs (40 to 148 atoms): 23 to 88 s each on 16 vCPUs (AMD EPYC, Intel Xeon)."]}